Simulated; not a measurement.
{"title": "Na dissolved in ordered Ta₄N₃", "series": ["Guests in ordered Ta₄N₃, between the sites", "Guests in ordered Ta₄N₃, on the Ta site", "Na in conducting nitrides, between the sites", "Na in conducting nitrides, on a metal's site"], "method": "Plane-wave PAW DFT in our DFT code, in a neutral periodic cell of the ideal crystal, of fixed size, at 0 K, with no zero-point energy or spin–orbit coupling. The learned potential PET-MAD-S 1.6 proposed starting structures, and gives none of the values. r²SCAN relaxed them with quicker settings: a 2×2×2 k-mesh, a smearing of 0.2 eV, coarser grids, larger cores for a host's late metals, and plane waves that fade out around 390 eV. r²SCAN's energies are single points at those structures, on a 6×6×6 mesh (interpolated from a coarser one) with that cutoff at 510 eV and a search for lower electronic and magnetic states, and are extrapolated from a smearing of 0.1 eV to none. PBEsol, RPBE and optB86b-vdW gave single points on the coarse mesh, with spin only where r²SCAN has moments and with those structures stretched to each one's own lattice, and take r²SCAN's correction for the mesh. Tantalum has 13 valence electrons.", "definitions": "A solution energy is that of putting one guest atom in the crystal, and is positive where that costs energy. The guest comes from body-centred cubic Na. A removed host atom joins its own pure element (body-centred cubic Ta; N₂ gas), so energies for different sites aren't for one equilibrium. A relaxation volume is by how much the defect would swell the crystal at a fixed shape (which the bulk modulus also assumes), from the cell's pressure. The strain energy is roughly what that swelling would take off the solution energy, and hasn't been taken off.", "known_errors": "These solution energies haven't been checked against measurements. In tests, a final mesh 1.6 times as dense moved 9 solution energies by 0.03 eV on average (0.9% of their size, and 0.06 eV at most). Cells of twice the size moved 15 solution energies by 0.05 eV on average (1.4% of their size, and 0.19 eV at most). VASP in our DFT code's place moved 9 solution energies by 0.01 eV on average (0.3% of their size, and 0.03 eV at most).", "host": {"name": "ordered Ta₄N₃", "structure": "Nb₄N₃ type, which is rock salt with ordered vacancies on a quarter of the nitrogen sites", "space_group": "I4/mmm (139)", "r²SCAN lattice constants, Å": [4.381, 4.381, 8.578], "r²SCAN bulk modulus, GPa": 324, "supercell": "112 sites, at least 12.26 Å from their images", "formation energy, eV per atom": {"r²SCAN": -1.06, "PBEsol": -1.1, "RPBE": -0.75, "optB86b-vdW": -1.09}, "r²SCAN mean Bader charges, e": {"Ta": 1.41, "N": -1.89}}, "sites": {"on the Ta site": {"solution energy, eV": {"against pure Ta": {"r²SCAN": 0.52, "PBEsol": 1.16, "RPBE": 0.74, "optB86b-vdW": 0.87}}, "agreement": "r²SCAN, PBEsol, RPBE and optB86b-vdW put it from 0.52 to 1.16 eV, a spread of 123% of r²SCAN's value.", "in r²SCAN": {"guest's nearest atoms' distances, Å": {"N": [2.23, 2.23, 2.23, 2.23, 2.36]}, "guest's Bader charge, e": 0.81, "guest's Bader volume, Å³": 6.2, "guest's moment, μB": 0.0, "relaxation volume, Å³": 0.8, "those distances in the perfect crystal, Å": {"N": [2.2, 2.2, 2.2, 2.2, 2.3]}, "guest's distance from the site, Å": 0.04, "largest move of a host atom, Å": 0.1, "strain energy of the fixed cell, eV": 0.0, "atoms around the guest (x y z from it, Å)": "N 0.00 2.23 0.11; N 0.00 -2.23 0.10; N 2.23 0.00 0.11; N -2.23 0.00 0.11; N 0.00 0.00 2.36; Ta 0.00 -2.26 -2.04; Ta 2.26 0.00 -2.04; Ta -2.26 0.00 -2.04; Ta 0.00 2.26 -2.04; Ta 2.17 -2.17 0.25; Ta 2.17 2.17 0.25; Ta -2.17 -2.17 0.25; Ta -2.17 2.17 0.25; Ta 0.00 -2.17 2.24; Ta 2.17 0.00 2.24; Ta -2.17 0.00 2.24; Ta 0.00 2.17 2.24", "each Wyckoff site's energy over the lowest, with the quicker settings, eV": [["4c", 1.61], ["4e", 0.0]]}}, "added, as an interstitial": {"solution energy, eV": {"r²SCAN": 8.76, "PBEsol": 8.68, "RPBE": 8.72, "optB86b-vdW": 8.49}, "agreement": "r²SCAN, PBEsol, RPBE and optB86b-vdW put it from 8.49 to 8.76 eV, a spread of 3% of r²SCAN's value.", "in r²SCAN": {"form": "The guest lies off the sites, 1.59 Å from the nearest.", "guest's nearest atoms' distances, Å": {"Ta": [2.25, 2.28, 2.29, 2.72, 2.8, 2.8], "N": [2.27, 2.27, 2.43]}, "guest's Bader charge, e": 0.66, "guest's Bader volume, Å³": 5.4, "guest's moment, μB": 0.0, "relaxation volume, Å³": 14.0, "atoms around the guest (x y z from it, Å)": "Ta 0.73 -0.74 2.00; N 0.48 1.63 1.51; N -1.63 -0.49 1.51; Ta 0.58 2.10 -0.69; Ta -2.10 -0.58 -0.69; N -1.67 1.67 -0.55; Ta 0.47 -0.47 -2.64; Ta 2.69 -0.48 -0.60; Ta 0.47 -2.70 -0.60; Ta -1.69 1.69 1.77; N 2.75 -0.47 1.57; N 0.47 -2.76 1.57; N 2.68 1.75 -0.54; N -1.75 -2.68 -0.54; N 0.49 1.78 -2.76; N -1.78 -0.49 -2.76", "strain energy of the fixed cell, eV": 0.15}}}, "notes_on_the_results": {"doubts": ["In r²SCAN this ideal crystal would gain by forming vacancies at any chemical potentials, so a real one probably differs from it, and nothing is given for an equilibrium."]}, "run_times": ["r²SCAN relaxation of the perfect supercell, in our DFT code (112 atoms): 73 s on 16 vCPUs (AMD EPYC).", "r²SCAN single points at the full cutoff, on the fine mesh with a search for lower electronic states, and on the coarse mesh, in our DFT code (112 atoms): 1,028 s on 16 vCPUs (AMD EPYC).", "single points in PBEsol, RPBE, optB86b-vdW, in our DFT code (112 atoms): 108 s on 8 vCPUs (AMD EPYC).", "relaxations of a reference crystal or molecule in each functional, in our DFT code, 8 runs (1 to 7 atoms): 5 to 128 s each on 8 vCPUs (AMD EPYC).", "a search for single sites' forms with the learned potential PET-MAD-S 1.6, which only proposes structures (112 atoms): 127 s on 4 vCPUs (Intel Xeon).", "r²SCAN relaxations of one site, in our DFT code (112 atoms): 208 s on 8 vCPUs (Intel Xeon 6975P-C).", "r²SCAN single points at the full cutoff, on the fine mesh with a search for lower electronic states, and on the coarse mesh, in our DFT code, 5 runs (112 to 113 atoms): 42 to 49 s each on one H100.", "single points in PBEsol, RPBE, optB86b-vdW, in our DFT code, 2 runs (112 to 113 atoms): 11 to 34 s each on one H100.", "a search for forms and paths with the learned potential PET-MAD-S 1.6, which only proposes structures, 2 runs (113 atoms): 2,330 to 3,180 s each on 8 vCPUs (AMD EPYC, Intel Xeon).", "a stretch of the search for the lowest path, which is many r²SCAN relaxations and elastic bands, in our DFT code, 2 runs (113 atoms): 668 to 852 s each on one H100."]}